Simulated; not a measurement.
{"formula": "LaAgAl4Ge2", "space_group": "R-3m", "property": "orbital make-up of the electronic states", "method": {"name": "r²SCAN, with Löwdin's projections of the states", "program": "our DFT code", "known_error": "In our tests on 61 crystals, our DFT code and VASP agreed within 0.05 eV on a centre and 1 point on a share nine times in ten, but another choice of orbitals often changes a share by 10 to 60% of itself, and typically moves a centre by 0.1 eV, or by 0.3 for an early metal's d and 0.7 for a metal's p."}, "notes": ["Our DFT code projects the states on free atoms' orbitals, made orthogonal by Löwdin's method, and our own script averages over energy, so counts and shares are approximate.", "A shell's centre is the mean energy of the middle 80% of its filled states, over all its element's atoms, and its marks are the means around their 10% and 90% points. Its count includes its share of the bonds, so a formally empty shell has one too.", "Energies are from the Fermi level, and states are counted down to −12 eV, or −17 for La 5d, Al 3p, Ge 4s and Ge 4p. A shell may have gaps between its marks, so its centre is a mean and needn't be a level. Weight in a distant band can pull a mark far out, and the centre too.", "Densities of states are of both spins, and are converged to about 5%, except beside narrow peaks and in dips. Those at the Fermi level are averaged over about 0.1 eV, so beside a steep edge they take in its tail.", "The rest of the states lies in shells that aren't named, such as most elements' outer s, or in no orbital, as between the atoms. Most metals' empty p shells aren't projected on, so their neighbours' counts and shares take in part of that weight.", "The d shell of La is wide enough to take in part of the neighbours' states, so its weight in the filled states and at the Fermi level can be too high.", "The f shell of La is empty in the free atom, so its count is mixed in from other states, and its weight in the filled states and at the Fermi level depends much on the projection."], "values": {"filled_shells": {"La 5d": {"electrons_per_atom": 2.1, "centre_eV": -2.86, "lower_mark_eV": -7.9, "upper_mark_eV": -0.5}, "La 4f": {"electrons_per_atom": 0.2, "centre_eV": -1.94, "lower_mark_eV": -5.2, "upper_mark_eV": -0.4}, "Ag 4d": {"electrons_per_atom": 9.6, "centre_eV": -6.93, "lower_mark_eV": -7.5, "upper_mark_eV": -5.9}, "Al 3p": {"electrons_per_atom": 2.0, "centre_eV": -4.13, "lower_mark_eV": -9.2, "upper_mark_eV": -1.2}, "Ge 4s": {"electrons_per_atom": 1.3, "centre_eV": -9.19, "lower_mark_eV": -10.7, "upper_mark_eV": -5.0}, "Ge 4p": {"electrons_per_atom": 3.1, "centre_eV": -3.23, "lower_mark_eV": -6.1, "upper_mark_eV": -1.3}}, "states_at_the_fermi_level_per_eV_per_atom": 0.2, "mean_states_per_eV_per_atom_in_ranges_from_the_fermi_level": {"−1.5 to 0 eV": 0.25, "−0.3 to 0 eV": 0.2, "0 to 0.3 eV": 0.23, "0 to 1.5 eV": 0.49}, "shares_at_the_fermi_level_percent": {"La 5d": 33, "Al 3p": 28, "Ge 4p": 16, "La 4f": 4, "Ge 4s": 1, "Ag 4d": 1, "the rest": 17}, "states_at_the_fermi_level_per_eV_per_atom_of_its_element": {"La 5d": 0.54, "La 4f": 0.064, "Ag 4d": 0.02, "Al 3p": 0.11, "Ge 4s": 0.011, "Ge 4p": 0.13}}, "structure": {"cell": {"a": 4.252, "c": 32.065}, "sites": [["La", "3a", 0, 0, 0], ["Ag", "3b", 0, 0, 0.5], ["Al", "6c", 0, 0, 0.1915], ["Al", "6c", 0, 0, 0.419], ["Ge", "6c", 0, 0, 0.2737]], "relaxed_in": "r²SCAN", "starting_structure": "a guess, made by putting other elements into another crystal's structure, and relaxing or resizing it with learned potentials"}, "ground_state": {"method": "r²SCAN", "program": "our DFT code", "energy_above_hull_meV_per_atom": 0, "magnetic_order": "none"}, "notes_on_the_results": {"notes": ["Within 1.5 eV of the Fermi level the density of states, per eV and atom and averaged over about 0.1 eV, is highest (0.79) at +1.20 eV. Within 1.5 eV of the Fermi level it is lowest (0.17) at −0.50 eV."]}, "run_times": {"this_property": ["Our DFT code, r²SCAN single point with density of states (8 atoms, 10×10×10 k-mesh, 18×18×18 k-mesh for the density of states): 27 s on 16 vCPUs (AMD EPYC)."]}}